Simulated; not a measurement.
{"formula": "LaScTe3", "space_group": "Pnma", "property": "orbital make-up of the electronic states", "method": {"name": "r²SCAN+rVV10, with Löwdin's projections of the states", "program": "our DFT code", "known_error": "In our tests on 61 crystals, our DFT code and VASP agreed within 0.05 eV on a centre and 1 point on a share nine times in ten, but another choice of orbitals often changes a share by 10 to 60% of itself, and typically moves a centre by 0.1 eV, or by 0.3 for an early metal's d and 0.7 for a metal's p."}, "notes": ["Our DFT code projects the states on free atoms' orbitals, made orthogonal by Löwdin's method, and our own script averages over energy, so counts and shares are approximate.", "A shell's centre is the mean energy of the middle 80% of its filled states, over all its element's atoms, and its marks are the means around their 10% and 90% points. Its count includes its share of the bonds, so a formally empty shell has one too.", "Energies are from the valence-band top, and states are counted down to −12 eV, or −17 for La 5d, Sc 3d, Te 5s and Te 5p. A shell may have gaps between its marks, so its centre is a mean and needn't be a level. Weight in a distant band can pull a mark far out, and the centre too.", "The shares of the highest filled and the lowest empty state are means over any states that are degenerate with them. Those within 0.3 eV can differ, since a flatter band nearby can outweigh that state.", "The rest of the states lies in shells that aren't named, such as most elements' outer s, or in no orbital, as between the atoms. Most metals' empty p shells aren't projected on, so their neighbours' counts and shares take in part of that weight.", "The d shells of La and Sc are wide enough to take in part of the neighbours' states, so their weight in the filled states can be too high.", "The f shell of La is empty in the free atom, so its count is mixed in from other states, and its weight in the filled states depends much on the projection.", "r²SCAN puts the empty f levels of La too low, so their share of the lowest empty states can be too high.", "These states are calculated without spin–orbit coupling, which would split Te 5p.", "The remaining notes are on the crystal's structure and ground state.", "Without spin–orbit coupling, a narrow gap in r²SCAN+rVV10 of a compound of Sb, Te, Hg or Tl can be too wide as well as too narrow.", "With spin–orbit coupling a gap in r²SCAN+rVV10 is usually too narrow, so it needn't be nearer the real one than the gap without."], "caution": "The crystal's structure or ground state is in some doubt; see the notes after the results.", "values": {"filled_shells": {"La 5d": {"electrons_per_atom": 1.9, "centre_eV": null, "lower_mark_eV": null, "upper_mark_eV": -1.3}, "La 4f": {"electrons_per_atom": 0.2, "centre_eV": -1.65, "lower_mark_eV": -4.2, "upper_mark_eV": -0.7}, "Sc 3d": {"electrons_per_atom": 1.7, "centre_eV": -2.48, "lower_mark_eV": null, "upper_mark_eV": -1.2}, "Te 5s": {"electrons_per_atom": 1.7, "centre_eV": -10.81, "lower_mark_eV": -11.3, "upper_mark_eV": -10.3}, "Te 5p": {"electrons_per_atom": 4.6, "centre_eV": -2.42, "lower_mark_eV": -3.9, "upper_mark_eV": -1.0}}, "shares_within_0.3_eV_of_the_valence_band_top_percent": {"Te 5p": 87, "Sc 3d": 5, "La 5d": 3, "La 4f": 2, "Te 5s": 1, "the rest": 2}, "shares_within_0.3_eV_of_the_conduction_band_bottom_percent": {"Sc 3d": 63, "La 5d": 18, "La 4f": 8, "Te 5p": 6, "Te 5s": 1, "the rest": 5}, "shares_of_the_highest_filled_state_percent": {"Te 5p": 94, "La 5d": 4, "Te 5s": 1, "the rest": 2}, "shares_of_the_lowest_empty_state_percent": {"Sc 3d": 74, "La 4f": 10, "La 5d": 6, "Te 5p": 5, "Te 5s": 1, "the rest": 4}}, "structure": {"cell": {"a": 8.122, "b": 10.736, "c": 7.233}, "sites": [["La", "4c", 0.1159, 0.25, 0.4497], ["Sc", "4a", 0, 0, 0], ["Te", "4c", 0.4699, 0.25, 0.6372], ["Te", "8d", 0.1805, 0.5607, 0.6647]], "relaxed_in": "r²SCAN+rVV10", "starting_structure": "a guess, made by putting other elements into another crystal's structure, and relaxing or resizing it with learned potentials"}, "ground_state": {"method": "r²SCAN+rVV10", "program": "our DFT code", "energy_above_hull_meV_per_atom": 2, "magnetic_order": "none"}, "notes_on_the_results": {"notes": ["Part of La 5d lies far down, among the s bands, which pull its lower mark down to −9.4 eV, and can pull its centre too, which comes out at −3.07 eV, so neither is given as a value.", "Part of Sc 3d lies far down, among the s bands, which pull its lower mark down to −6.9 eV, so that isn't given as a value.", "The remaining notes are on the crystal's structure and ground state.", "Learned potentials relaxed some other structures of this formula and put them higher, and DFT didn't calculate them, so one may still be lower.", "The ground state's band edges weren't searched for again with spin–orbit coupling, so its gap with that may be too wide."]}, "run_times": {"this_property": ["Our DFT code, r²SCAN+rVV10 single point with density of states (20 atoms, 48 k-points, 336-point k-mesh for the density of states): 1.7 min on 16 vCPUs (AMD EPYC)."]}}